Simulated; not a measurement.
{"formula": "GdAu2(SO4)4", "space_group": "C2/m", "property": "Bader charges", "method": {"name": "r²SCAN, with Bader's analysis of the density", "program": "our DFT code", "known_error": "In our tests on over 100 crystals, our DFT code's and VASP's mean charges of an element differed by 0.01 e in the median, and by about 0.3 e at most, in perchlorates, where our DFT code's match a calculation with all the electrons."}, "notes": ["Sites are numbered by element in the order of the structure's list, and are given only where an element's atoms differ by 0.05 e or more.", "A Bader charge is not an oxidation state: in a salt it's usually smaller, and in an alloy it also counts how the atoms share the space.", "Our own script averages the atoms' charges, and gives any maximum of the density on a bond between two like atoms of a non-metal or metalloid to those atoms.", "The values leave out spin–orbit coupling.", "The remaining notes are on the crystal's structure and ground state.", "r²SCAN can choose the wrong magnetic order, or give one to a crystal that really has none."], "caution": "The crystal's structure or ground state is in some doubt; see the notes after the results.", "values": {"mean_charges_e": {"Gd": 2.42, "Au": 1.18, "S": 4.08, "O": -1.32}, "charges_of_unlike_sites_e": {"Au1": 1.03, "Au2": 1.33, "O1": -1.18, "O2": -1.4, "O3": -1.28, "O4": -1.41}, "mean_basin_volumes_Å3": {"Gd": 14.7, "Au": 20.2, "S": 3.5, "O": 14.6}}, "structure": {"cell": {"a": 8.914, "b": 8.913, "c": 8.607, "beta": 108.51}, "sites": [["Gd", "2a", 0, 0, 0], ["Au", "2c", 0, 0, 0.5], ["Au", "2d", 0, 0.5, 0.5], ["S", "8j", 0.1715, 0.2512, 0.7415], ["O", "8j", 0.0241, 0.3497, 0.6789], ["O", "8j", 0.1409, 0.1594, 0.8682], ["O", "8j", 0.1854, 0.1584, 0.6035], ["O", "8j", 0.1879, 0.1555, 0.1996]], "relaxed_in": "r²SCAN", "starting_structure": "a guess, made by putting other elements into another crystal's structure, and relaxing or resizing it with learned potentials"}, "ground_state": {"method": "r²SCAN", "program": "our DFT code", "energy_above_hull_meV_per_atom": 0, "magnetic_order": "ferromagnetic", "kind_of_order_is_decided_in_this_method": false}, "notes_on_the_results": {"notes": ["The basins leave out 7% of the cell, where the density is under 0.001 electrons per bohr³.", "The remaining notes are on the crystal's structure and ground state.", "The magnetic order is undecided, since the lowest states are too close to rank with confidence.", "Without a U, the gap in r²SCAN of a compound with moments on an open d shell can be several times too narrow."]}, "run_times": {"this_property": ["Our DFT code, r²SCAN single point with Bader charges (23 atoms, 144 k-points, spin-polarised): 35 s on 16 vCPUs (AMD EPYC)."]}}